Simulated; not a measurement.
{"formula": "LuY7O12", "space_group": "I2_12_12_1", "property": "band gap", "method": {"name": "HSE06, without phonons or spin–orbit coupling, but for the values that name the coupling", "program": "dft"}, "notes": ["HSE06's band edges were sought on its k-mesh, at points where the ground state's bands lie at or near their edges, and where its own levels pointed to a narrower gap. So a place that symmetry doesn't fix is usually taken from those bands, and is only rough.", "The change that spin–orbit coupling makes to the gap is from HSE06 made self-consistent with it.", "Coordinates of k are in the reciprocal axes of the conventional cell."], "values": {"band_gap_eV": 5.6, "gap_type": "indirect", "valence_top_at": "near k = (0, 0, 0.38)", "conduction_bottom_at": "Γ", "least_direct_gap_eV": 5.64, "least_direct_gap_at": "Γ", "band_gap_with_spin_orbit_eV": 5.59, "least_direct_gap_with_spin_orbit_eV": 5.62}, "structure": {"cell": {"a": 10.577, "b": 10.575, "c": 10.584}, "sites": [["Lu", "4a", 0.033, 0, 0.25], ["Y", "4a", 0.5325, 0, 0.25], ["Y", "4b", 0.25, 0.0313, 0], ["Y", "4b", 0.25, 0.5325, 0], ["Y", "4c", 0, 0.25, 0.4664], ["Y", "4c", 0, 0.25, 0.9685], ["Y", "8d", 0.2485, 0.2502, 0.2491], ["O", "8d", 0.1069, 0.1487, 0.1215], ["O", "8d", 0.1101, 0.3478, 0.6199], ["O", "8d", 0.1181, 0.3929, 0.3466], ["O", "8d", 0.1205, 0.1093, 0.8487], ["O", "8d", 0.1512, 0.1199, 0.3894], ["O", "8d", 0.1518, 0.3796, 0.8912]], "relaxed_in": "r²SCAN", "starting_structure": "a guess, made by putting other elements into another crystal's structure, and relaxing or resizing it with learned potentials"}, "ground_state": {"method": "r²SCAN", "program": "dft", "energy_above_hull_meV_per_atom": 1, "band_gap_eV": 4.54, "magnetic_order": "none"}, "notes_on_the_results": {"notes": ["At their nearest, the two edges' k-points lie 0.23 Å⁻¹ apart."], "on_the_method": {"known_error": "In our tests on crystals other than halides to which it gave 4 to 6 eV, HSE06 missed 14 measured band gaps by 0.4 eV on average, nearly always too narrow, and 28 edges of absorption by as much, either way."}}, "run_times": {"this_property": ["HSE06 single point with band energies (40 atoms, 2×2×2 k-mesh, bands at 3 k-points): 66 s on 16 vCPUs (AMD EPYC).", "r²SCAN+SOC single point with band energies (40 atoms, 16 k-points, with a search for the band edges over many further k-points): 51 s on 16 vCPUs (AMD EPYC).", "HSE06+SOC single point with band energies (40 atoms, 2×2×2 k-mesh, bands at 2 k-points): 28 min on 8 vCPUs (Intel Xeon).", "Together these used 4.2 vCPU-hours."]}}